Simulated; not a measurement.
{"material": "P4/mmm TaRu(110) on Pc Ag₂ZnSiO₄(010)", "family": "metals on semiconductors and insulators", "design": {"substrate": "Ag2ZnSiO4", "film": "TaRu", "fit": 1}, "method": "One abrupt interface between two stoichiometric slabs in vacuum, at 0 K, with the film strained to the substrate. Indices are on the axes of each space group's standard setting. Each crystal was relaxed beforehand in r²SCAN+rVV10 in VASP. The learned potential PET-MAD ranked its faces and endings, and with D3 chose the arrangement, and but for magnetic metals and some other magnets set the film's thinning and inner displacements and each slab's far face, which DFT holds as they are. r²SCAN+rVV10 in our DFT code (PAW, 480 eV, dipole correction) relaxed up to 6 Å on each side of the interface, and the same atoms of each slab alone, for up to three pairs of endings. The values are those of the pair with the highest work of separation less the cost of its two cuts, which is the potential's less what the bare slabs gain in DFT. Band edges are those of the unstrained bulk crystals in HSE06, plus any spin–orbit shift from r²SCAN in VASP, lined up by the atoms' potentials in each slab's middle, and followed to the interface along any field there.", "check_against_measurements": {"summary": "The barriers were compared with published measurements on 249 pairs, whatever face was measured and with a pair's two barriers related by its measured gap, and were 0.45 eV off for electrons and 0.53 for holes (root mean square), with the largest misses on wide gaps. Their differences between two substrates under one metal beat predicting none, though for electrons only narrowly without the gaps of over 5 eV, but those between two metals on one substrate didn't: they were 0.44 eV off against 0.38, though 70% of those measured at 0.2 eV or more had the right sign. The works were compared with those of 62 pairs, mostly from liquid drops on ceramics or glass and then raised by 28% (the median by which the solid metals' calculated surface energies exceed their liquids' measured surface tensions), and were 0.76 J/m² too high on average, most of all on nitrides, SiC and diamond, and their differences were worse than predicting none (1.04 against 0.54 J/m²). The dipole is unchecked. Where two metals' barriers were calculated to differ by 0.65 eV or more, the measured difference was typically a third of that, so a ranking of metals is the calculation's, and may not hold in real contacts. The 25 electron barriers that were calculated at 0.6 eV or less, with 1.5 eV or more for holes, were 0.5 eV too low on average. About a fifth of the library was added after this comparison: most of its magnets, ordered alloys and semimetals, every crystal of over 24 atoms, and those with Pr, Nd or a noble gas. Eleven electron barriers with those metals, seven of them Cr's, were then 0.77 eV off, or 0.43 without Cr on BN, which was 2.2 eV too low. Three more were stopped unfinished.", "properties": {"electron barrier": {"bar": "missed, with an error in a change of substrate of 0.63 eV, against a bar of 0.40 and 1.31 for predicting no change", "least_change_taken_as_resolved": "0.65 eV"}, "hole barrier": {"bar": "missed, with an error in a change of substrate of 0.80 eV, against a bar of 0.40 and 1.71 for predicting no change", "least_change_taken_as_resolved": "0.8 eV"}}, "failed": {"a barrier's change between two metals on one substrate": "an error of 0.44 eV, against a bar of 0.40 and 0.38 for predicting no change", "work of separation": "an error in a change of 1.04 J/m², against a bar of 0.45 and 0.54 for predicting no change"}}, "known_limit": "Against measurements of liquid metals on crystals with a gap, this method's works of separation did worse than predicting no change. They are those of ideal, clean faces, and can be many times the measured ones, above all on diamond, SiC and nitrides.", "warnings": ["Nothing tests how far the two crystals would react in time, or whether this interface could be grown. Other faces, endings or oxygen contents can give very different values."], "caution": "Some of these results are doubtful; see the notes after them.", "substrate": {"formula": "Ag2ZnSiO4", "space_group": "Pc", "lattice_lengths_A": [5.418, 5.459, 8.739], "face": "(010)", "cells_in_the_ending": 1, "outer_planes_before_relaxing": "AgZnO, O at 0.3 Å, AgSiO at 0.8 Å, O at 1.4 Å", "on_the_relaxed_bare_face": "each element's outermost atom lies at a depth of 0.0 Å for O, 0.4 Å for Ag, 0.8 Å for Si and 0.8 Å for Zn", "hse06_gap_eV": 2.18, "r2scan_rvv10_gap_without_spin_orbit_coupling_eV": 0.99, "spin_orbit_coupling_included": true, "bare_ionisation_energy_eV": 7.07, "bare_electron_affinity_eV": 4.89}, "film": {"formula": "TaRu", "space_group": "P4/mmm", "lattice_lengths_A": [3.042, 3.042, 3.378], "face": "(110)", "cells_in_the_ending": 1, "outer_planes_before_relaxing": "TaRu, TaRu at 2.2 Å", "on_the_relaxed_bare_face": "each element's outermost atom lies at a depth of 0.0 Å for Ta and 0.2 Å for Ru", "note": "The lattice lengths are the unstrained crystal's, and the bare levels the strained film's.", "bare_work_function_eV": 4.67}, "fit": "5 cells of TaRu(110) on 2 of Ag₂ZnSiO₄(010), with [1-11] along [100], in 75.3 Å² and 220 atoms; the film is strained by +4.8% and −1.1% in the plane and −2.7% along its normal", "values": {"electron_barrier_eV": 0.04, "hole_barrier_eV": 2.14, "work_of_separation_J_per_m2": 3.07, "shortest_distance_across_A": 1.89, "interface_dipole_eV": -0.26}, "standard_errors": {"electron_barrier_eV": 0.2, "hole_barrier_eV": 0.2, "interface_dipole_eV": 0.2}, "definitions": {"electron_barrier_eV": "The substrate's conduction edge less the Fermi level.", "hole_barrier_eV": "The Fermi level less the substrate's valence edge.", "work_of_separation_J_per_m2": "The energy to part the interface into two relaxed slabs, with the film still strained.", "shortest_distance_across_A": "The shortest distance between an atom of the substrate and one of the film.", "interface_dipole_eV": "How far joining raises the film's levels against the substrate's, from where a common vacuum level puts them.", "standard_errors": "Rough allowances for tied endings, a field in a slab, charge in r²SCAN's bands or a semimetal's gap on the k-mesh. They aren't statistical, and leave out the method's own error."}, "search": ["the learned potential PET-MAD, with D3's dispersion, relaxed 32 placings, and has a work of separation of 3.14 J/m² for this one", "Ag₂ZnSiO₄ ends, before relaxing and in one cell of its face, in AgZnO, O at 0.3 Å, AgSiO at 0.8 Å, O at 1.4 Å", "TaRu ends, before relaxing and in one cell of its face, in TaRu, TaRu at 2.2 Å"], "other_endings": [], "bonding": "shortest distance across 1.89 Å (Ta–O, the film's atom first); contacts within 1.17 times their covalent radii and 0.7 Å of both atoms' shortest: Ta–O 6.6 per nm² at 1.89–2.26 Å, Ru–O 1.3 per nm² at 2.28 Å, Ru–Zn 2.7 per nm² at 2.69–2.70 Å, Ru–Ag 8.0 per nm² at 2.72–3.02 Å, Ta–Ag 2.7 per nm² at 2.83–2.88 Å, Ta–Zn 1.3 per nm² at 2.85 Å", "structure": {"cell_A": [[5.418, 0.0, 0.0], [-0.234, 13.894, 0.0], [0.0, 0.0, 51.84]], "symbols": "O Zn Ag O O Ag Si O O Si Ag O O Ag Zn O O Zn Ag O O Ag Si O O Si Ag O O Ag Zn O O Zn Ag O O Ag Si O O Si Ag O O Ag Zn O O Zn Ag O O Ag Si O O Si Ag O O Ag Zn O O Zn Ag O O Ag Si O O Si Ag O O Ag Zn O O Zn Ag O O Ag Si O O Si Ag O O Ag Zn O O Zn Ag O O Ag Si O O Si Ag O O Ag Zn O O Zn Ag O O Ag Si O O Si Ag O O Ag Zn O O Zn Ag O O Ag Si O O Si Ag O O Ag Zn O O Zn Ag O O Ag Si O O Si Ag O O Ag Zn O Ta Ru Ta Ru Ta Ru Ta Ru Ta Ru Ta Ru Ta Ru Ta Ru Ta Ru Ta Ru Ta Ru Ta Ru Ta Ru Ta Ru Ta Ru Ta Ru Ta Ru Ta Ru Ta Ru Ta Ru Ta Ru Ta Ru Ta Ru Ta Ru Ta Ru Ta Ru Ta Ru Ta Ru Ta Ru Ta Ru", "substrate_atoms": 160, "positions_from_the_learned_potential_A": [[2.25, 6.5, 6.74], [0.16, 3.64, 7.47], [0.1, 6.99, 7.2], [1.98, 3.81, 7.09], [4.33, 5.03, 7.47], [2.63, 1.66, 7.24], [2.71, 5.21, 7.59], [4.94, 2.0, 8.19], [2.27, 5.39, 9.18], [-0.01, 1.7, 9.75], [-0.05, 5.24, 9.91], [1.58, 1.45, 9.85], [4.6, 0.39, 10.29], [2.7, 3.42, 10.28], [2.59, 6.92, 10.33], [5.01, 3.04, 10.61], [2.24, 6.5, 12.22], [-0.03, 3.46, 12.47], [-0.05, 6.92, 12.52], [1.87, 3.85, 12.55], [4.27, 4.94, 13.0], [2.66, 1.72, 13.02], [2.66, 5.18, 13.1], [4.98, 1.95, 13.63], [2.21, 5.43, 14.66], [0.01, 1.7, 15.18], [5.31, 5.2, 15.27], [1.62, 1.47, 15.29], [4.64, 0.38, 15.74], [2.72, 3.45, 15.77], [2.62, 6.93, 15.82], [5.01, 3.03, 16.06], [2.24, 6.5, 17.68], [-0.03, 3.46, 17.93], [-0.05, 6.92, 17.98], [1.87, 3.85, 18.0], [4.27, 4.94, 18.46], [2.66, 1.72, 18.48], [2.66, 5.18, 18.56], [4.98, 1.95, 19.09], [2.21, 5.43, 20.12], [0.01, 1.7, 20.64], [5.31, 5.2, 20.73], [1.62, 1.47, 20.75], [4.64, 0.38, 21.2], [2.72, 3.45, 21.23], [2.62, 6.93, 21.27], [5.01, 3.03, 21.52], [2.24, 6.5, 23.14], [-0.03, 3.46, 23.39], [-0.05, 6.92, 23.44], [1.87, 3.85, 23.46], [4.27, 4.94, 23.92], [2.66, 1.72, 23.94], [2.66, 5.18, 24.02], [4.98, 1.95, 24.55], [2.21, 5.43, 25.58], [0.01, 1.7, 26.1], [5.31, 5.2, 26.19], [1.62, 1.47, 26.2], [4.64, 0.38, 26.66], [2.72, 3.45, 26.69], [2.62, 6.93, 26.73], [5.01, 3.03, 26.98], [2.1, 6.53, 28.58], [0.05, 3.64, 28.81], [5.19, 7.31, 28.8], [1.94, 3.86, 28.94], [4.28, 5.13, 28.78], [3.02, 1.76, 29.09], [2.77, 5.23, 29.31], [4.82, 2.85, 30.53], [2.72, 5.41, 30.93], [0.17, 1.89, 31.55], [4.69, 5.29, 32.27], [1.57, 1.36, 30.98], [4.55, 0.76, 32.14], [2.91, 3.27, 32.17], [1.59, 6.38, 32.11], [0.5, 2.5, 33.12], [2.14, 13.45, 6.74], [0.04, 10.59, 7.47], [0.22, 0.05, 7.2], [1.86, 10.76, 7.09], [4.22, 11.98, 7.47], [2.51, 8.61, 7.24], [2.59, 12.16, 7.59], [4.82, 8.95, 8.19], [2.16, 12.34, 9.18], [-0.13, 8.65, 9.75], [-0.17, 12.18, 9.91], [1.47, 8.4, 9.85], [4.49, 7.34, 10.29], [2.58, 10.36, 10.28], [2.47, 13.86, 10.33], [4.89, 9.99, 10.61], [2.13, 13.45, 12.22], [-0.15, 10.4, 12.47], [-0.17, 13.87, 12.52], [1.76, 10.8, 12.55], [4.15, 11.89, 13.0], [2.54, 8.67, 13.02], [2.54, 12.12, 13.1], [4.86, 8.9, 13.63], [2.09, 12.37, 14.66], [-0.11, 8.65, 15.18], [5.19, 12.15, 15.27], [1.5, 8.42, 15.29], [4.53, 7.33, 15.74], [2.6, 10.4, 15.77], [2.5, 13.88, 15.82], [4.9, 9.97, 16.06], [2.13, 13.45, 17.68], [-0.15, 10.4, 17.93], [-0.17, 13.87, 17.98], [1.76, 10.8, 18.0], [4.15, 11.89, 18.46], [2.54, 8.67, 18.48], [2.54, 12.12, 18.56], [4.86, 8.9, 19.09], [2.09, 12.37, 20.12], [-0.11, 8.65, 20.64], [5.19, 12.15, 20.73], [1.5, 8.42, 20.75], [4.53, 7.33, 21.2], [2.6, 10.4, 21.23], [2.5, 13.88, 21.27], [4.9, 9.97, 21.52], [2.13, 13.45, 23.14], [-0.15, 10.4, 23.39], [-0.17, 13.87, 23.44], [1.76, 10.8, 23.46], [4.15, 11.89, 23.92], [2.54, 8.67, 23.94], [2.54, 12.12, 24.02], [4.86, 8.9, 24.55], [2.09, 12.37, 25.58], [-0.11, 8.65, 26.1], [5.19, 12.15, 26.19], [1.5, 8.42, 26.2], [4.53, 7.33, 26.66], [2.6, 10.4, 26.69], [2.5, 13.88, 26.73], [4.9, 9.97, 26.98], [1.96, 13.47, 28.55], [5.13, 10.38, 28.93], [5.41, 0.14, 28.96], [1.63, 10.82, 29.03], [4.08, 11.99, 29.02], [2.34, 8.66, 29.23], [2.5, 12.16, 29.37], [4.21, 9.5, 30.54], [2.32, 12.5, 30.96], [4.68, 8.4, 31.63], [0.53, 12.01, 32.23], [0.16, 7.21, 30.99], [3.39, 7.79, 32.5], [3.37, 11.06, 32.4], [2.6, 0.16, 32.14], [0.29, 9.12, 32.68], [1.78, 8.62, 45.1], [4.38, 8.36, 44.94], [-0.01, 9.8, 43.02], [2.72, 9.79, 42.91], [1.66, 8.42, 40.86], [1.06, 11.18, 40.84], [-0.07, 9.79, 38.7], [2.61, 9.59, 38.72], [1.5, 8.39, 36.47], [1.24, 11.4, 36.75], [0.2, 9.97, 34.37], [2.85, 10.0, 34.85], [3.9, 11.4, 45.1], [1.08, 11.14, 44.94], [2.11, 12.58, 43.02], [4.84, 12.57, 42.91], [3.78, 11.2, 40.86], [3.42, 0.07, 40.84], [2.25, 12.55, 38.79], [4.95, 12.76, 38.77], [3.95, 11.17, 36.71], [3.42, 0.12, 36.62], [2.2, 12.52, 34.54], [4.83, 12.57, 34.67], [2.96, 3.06, 45.1], [0.14, 2.8, 44.94], [1.17, 4.24, 43.02], [3.9, 4.24, 42.91], [2.83, 2.86, 40.86], [2.24, 5.62, 40.84], [1.1, 4.27, 38.71], [3.77, 4.07, 38.71], [2.61, 2.88, 36.47], [2.3, 5.74, 36.72], [1.11, 4.17, 34.29], [3.63, 4.34, 34.65], [0.84, 0.29, 45.1], [3.44, 0.02, 44.94], [4.46, 1.46, 43.02], [1.78, 1.46, 42.91], [0.71, 0.08, 40.86], [0.12, 2.84, 40.84], [4.43, 1.49, 38.72], [1.72, 1.46, 38.73], [0.7, 0.08, 36.56], [5.3, 2.61, 36.48], [4.3, 1.29, 34.15], [1.73, 1.23, 34.5], [5.08, 5.84, 45.1], [2.26, 5.58, 44.94], [3.29, 7.02, 43.02], [0.6, 7.01, 42.91], [4.95, 5.64, 40.86], [4.36, 8.4, 40.84], [3.37, 6.96, 38.72], [0.66, 7.12, 38.76], [5.0, 5.47, 36.58], [4.25, 8.14, 36.56], [3.22, 6.98, 34.33], [0.55, 6.68, 34.6]], "relaxed_positions_A": [[2.25, 6.5, 6.74], [0.16, 3.64, 7.47], [0.1, 6.99, 7.2], [1.98, 3.81, 7.09], [4.33, 5.03, 7.47], [2.63, 1.66, 7.24], [2.71, 5.21, 7.59], [4.94, 2.0, 8.19], [2.27, 5.39, 9.18], [-0.01, 1.7, 9.75], [-0.05, 5.24, 9.91], [1.58, 1.45, 9.85], [4.6, 0.39, 10.29], [2.7, 3.42, 10.28], [2.59, 6.92, 10.33], [5.01, 3.04, 10.61], [2.24, 6.5, 12.22], [-0.03, 3.46, 12.47], [-0.05, 6.92, 12.52], [1.87, 3.85, 12.55], [4.27, 4.94, 13.0], [2.66, 1.72, 13.02], [2.66, 5.18, 13.1], [4.98, 1.95, 13.63], [2.21, 5.43, 14.66], [0.01, 1.7, 15.18], [5.31, 5.2, 15.27], [1.62, 1.47, 15.29], [4.64, 0.38, 15.74], [2.72, 3.45, 15.77], [2.62, 6.93, 15.82], [5.01, 3.03, 16.06], [2.24, 6.5, 17.68], [-0.03, 3.46, 17.93], [-0.05, 6.92, 17.98], [1.87, 3.85, 18.0], [4.27, 4.94, 18.46], [2.66, 1.72, 18.48], [2.66, 5.18, 18.56], [4.98, 1.95, 19.09], [2.21, 5.43, 20.12], [0.01, 1.7, 20.64], [5.31, 5.2, 20.73], [1.62, 1.47, 20.75], [4.64, 0.38, 21.2], [2.72, 3.45, 21.23], [2.62, 6.93, 21.27], [5.01, 3.03, 21.52], [2.24, 6.5, 23.14], [-0.03, 3.46, 23.39], [-0.05, 6.92, 23.44], [1.87, 3.85, 23.46], [4.27, 4.94, 23.92], [2.66, 1.72, 23.94], [2.66, 5.18, 24.02], [4.98, 1.95, 24.55], [2.21, 5.43, 25.58], [0.01, 1.7, 26.1], [5.31, 5.2, 26.19], [1.62, 1.47, 26.2], [4.64, 0.38, 26.66], [2.72, 3.45, 26.69], [2.62, 6.93, 26.73], [5.01, 3.03, 26.98], [2.08, 6.55, 28.57], [0.03, 3.66, 28.81], [5.18, 7.32, 28.79], [1.93, 3.88, 28.93], [4.26, 5.14, 28.74], [3.01, 1.76, 29.09], [2.75, 5.24, 29.3], [4.78, 2.87, 30.52], [2.73, 5.42, 30.92], [0.14, 1.9, 31.53], [4.69, 5.29, 32.34], [1.53, 1.37, 30.95], [4.51, 0.79, 32.14], [2.9, 3.29, 32.15], [1.57, 6.4, 32.07], [0.49, 2.51, 33.1], [2.14, 13.45, 6.74], [0.04, 10.59, 7.47], [0.22, 0.05, 7.2], [1.86, 10.76, 7.09], [4.22, 11.98, 7.47], [2.51, 8.61, 7.24], [2.59, 12.16, 7.59], [4.82, 8.95, 8.19], [2.16, 12.34, 9.18], [-0.13, 8.65, 9.75], [-0.17, 12.18, 9.91], [1.47, 8.4, 9.85], [4.49, 7.34, 10.29], [2.58, 10.36, 10.28], [2.47, 13.86, 10.33], [4.89, 9.99, 10.61], [2.13, 13.45, 12.22], [-0.15, 10.4, 12.47], [-0.17, 13.87, 12.52], [1.76, 10.8, 12.55], [4.15, 11.89, 13.0], [2.54, 8.67, 13.02], [2.54, 12.12, 13.1], [4.86, 8.9, 13.63], [2.09, 12.37, 14.66], [-0.11, 8.65, 15.18], [5.19, 12.15, 15.27], [1.5, 8.42, 15.29], [4.53, 7.33, 15.74], [2.6, 10.4, 15.77], [2.5, 13.88, 15.82], [4.9, 9.97, 16.06], [2.13, 13.45, 17.68], [-0.15, 10.4, 17.93], [-0.17, 13.87, 17.98], [1.76, 10.8, 18.0], [4.15, 11.89, 18.46], [2.54, 8.67, 18.48], [2.54, 12.12, 18.56], [4.86, 8.9, 19.09], [2.09, 12.37, 20.12], [-0.11, 8.65, 20.64], [5.19, 12.15, 20.73], [1.5, 8.42, 20.75], [4.53, 7.33, 21.2], [2.6, 10.4, 21.23], [2.5, 13.88, 21.27], [4.9, 9.97, 21.52], [2.13, 13.45, 23.14], [-0.15, 10.4, 23.39], [-0.17, 13.87, 23.44], [1.76, 10.8, 23.46], [4.15, 11.89, 23.92], [2.54, 8.67, 23.94], [2.54, 12.12, 24.02], [4.86, 8.9, 24.55], [2.09, 12.37, 25.58], [-0.11, 8.65, 26.1], [5.19, 12.15, 26.19], [1.5, 8.42, 26.2], [4.53, 7.33, 26.66], [2.6, 10.4, 26.69], [2.5, 13.88, 26.73], [4.9, 9.97, 26.98], [1.93, 13.49, 28.54], [5.1, 10.37, 28.94], [5.38, 0.1, 28.96], [1.59, 10.82, 29.02], [4.03, 11.98, 28.98], [2.36, 8.67, 29.25], [2.47, 12.17, 29.36], [4.19, 9.54, 30.59], [2.3, 12.51, 30.94], [4.67, 8.4, 31.63], [0.54, 12.01, 32.23], [0.17, 7.26, 30.94], [3.4, 7.78, 32.52], [3.4, 11.1, 32.4], [2.57, 0.19, 32.12], [0.26, 9.07, 32.75], [1.82, 8.63, 45.11], [4.42, 8.37, 44.95], [0.03, 9.81, 43.03], [2.76, 9.8, 42.92], [1.7, 8.43, 40.87], [1.1, 11.19, 40.85], [-0.0, 9.83, 38.73], [2.67, 9.6, 38.72], [1.56, 8.37, 36.55], [1.23, 11.41, 36.74], [0.23, 9.98, 34.4], [2.74, 9.97, 34.81], [3.94, 11.41, 45.11], [1.12, 11.15, 44.95], [2.15, 12.59, 43.03], [4.88, 12.58, 42.92], [3.82, 11.21, 40.87], [3.46, 0.08, 40.85], [2.28, 12.56, 38.78], [4.98, 12.75, 38.76], [3.95, 11.12, 36.71], [3.44, 0.11, 36.6], [2.2, 12.54, 34.52], [4.81, 12.54, 34.64], [3.0, 3.07, 45.11], [0.18, 2.81, 44.95], [1.21, 4.25, 43.03], [3.94, 4.25, 42.92], [2.87, 2.87, 40.87], [2.28, 5.63, 40.85], [1.12, 4.28, 38.72], [3.82, 4.05, 38.7], [2.64, 2.85, 36.53], [2.34, 5.76, 36.74], [1.11, 4.13, 34.29], [3.59, 4.28, 34.67], [0.88, 0.3, 45.11], [3.48, 0.03, 44.95], [4.5, 1.47, 43.03], [1.82, 1.47, 42.92], [0.75, 0.1, 40.87], [0.16, 2.86, 40.85], [4.45, 1.48, 38.73], [1.75, 1.44, 38.72], [0.71, 0.08, 36.57], [5.34, 2.6, 36.46], [4.32, 1.31, 34.16], [1.76, 1.22, 34.48], [5.12, 5.85, 45.11], [2.3, 5.59, 44.95], [3.33, 7.03, 43.03], [0.64, 7.03, 42.92], [4.99, 5.65, 40.87], [4.4, 8.41, 40.85], [3.42, 6.98, 38.72], [0.69, 7.12, 38.77], [5.02, 5.48, 36.58], [4.33, 8.17, 36.49], [3.23, 6.94, 34.33], [0.59, 6.64, 34.57]], "largest_force_eV_per_A": 0.019}, "notes_on_the_results": {"warnings": ["The Fermi level has reached r²SCAN's own conduction band, whose carriers hold it back, so the barriers are less sure. The edges are read just behind the relaxed atoms.", "The joined cell has rearranged, moving an atom of O in Ag₂ZnSiO₄ by 1.9 Å, and another search could end elsewhere.", "The crystals have begun to react or mix, and the values include that. These atoms have lost at least half of their shortest bonds to their own crystal, and are bonded to the other: 1 Ag of Ag₂ZnSiO₄ (from O to Ru).", "Alone, the slab of Ag₂ZnSiO₄ has rearranged, moving an atom of Zn by 1.3 Å. Its bare levels are that slab's, and the work is measured against it."]}, "run_times": ["structure search with the learned potential PET-MAD and D3 (220 atoms): 692 s on 16 vCPUs (AMD EPYC).", "r²SCAN+rVV10 potentials and edges of a bulk crystal in our DFT code (16 atoms): 14 s on 16 vCPUs (Intel Xeon).", "HSE06 band edges of a bulk crystal in our DFT code (16 atoms): 18 s on 16 vCPUs (AMD EPYC).", "r²SCAN+rVV10 relaxation of a slab in our DFT code, 3 runs (60 to 220 atoms): 135 to 2,291 s each on 16 vCPUs (AMD EPYC, Intel Xeon).", "r²SCAN+rVV10 single point of a slab in our DFT code (220 atoms): 405 s on 60 vCPUs (Intel Xeon).", "r²SCAN+rVV10 single point of a slab in our DFT code, 2 runs (60 to 160 atoms): 96 to 283 s each on 16 vCPUs (Intel Xeon)."]}